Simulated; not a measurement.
{"series": "Adsorption of water and the alcohols, ROH, on hydroxylated anatase TiO₂(001), with 4.7 terminal OH per nm²", "what_changes": "the group R", "about": "These values are gathered from the members' own records, and the series may have further members that aren't given here. A pair of members is compared in the methods that have both. The methods disagree on it if two put it in opposite orders, each by more than any stated margin, and it's otherwise too close to tell if one is within that margin. Signs are counted likewise. A percentage is null where the mean size is within the margin. Agreement between methods doesn't show that they're right.", "quantities": [{"quantity": "adsorption energy, in eV", "methods_and_checks": ["Plane-wave PAW DFT, with one adsorbate in a periodic slab's cell. A learned potential proposed the poses, r²SCAN+rVV10 relaxed the best, and the other functionals took its lowest structure, which they relaxed again on metals and left as it was elsewhere, so another form may be lower in them. Each value is for the lowest structure found in which the adsorbate stays whole, counted from the clean slab and the free adsorbate, and is negative for binding. A member that reacted in every start, or in effect in its lowest structure, is missing. Reactions weren't searched for and no barrier was calculated, so a member with no remark on a lower product may be only metastable too. Members can also differ in their cell, as each one's coverage shows, and unlike surfaces in their slab's thickness and in how fully they're ended."], "members": [{"member": "H2O", "note": "0.8 per nm²; hydrogen-bonded; its class is unchecked against measurements", "r²SCAN+rVV10": -0.71, "rev-vdW-DF2": -0.67, "RPBE-D3": -0.61, "HSE06-D3": -0.69, "ωB97M-V": -0.6}, {"member": "MeOH", "note": "0.8 per nm²; hydrogen-bonded; its class is unchecked against measurements", "r²SCAN+rVV10": -0.85, "rev-vdW-DF2": -0.82, "RPBE-D3": -0.76, "HSE06-D3": -0.84, "ωB97M-V": -0.74}, {"member": "EtOH", "note": "0.8 per nm²; O bonded to the surface's Ti at 2.16 Å; its class is unchecked against measurements", "r²SCAN+rVV10": -0.87, "rev-vdW-DF2": -0.69, "RPBE-D3": -0.62, "HSE06-D3": -0.84, "ωB97M-V": -0.88}, {"member": "iPrOH", "note": "0.8 per nm²; O bonded to the surface's Ti at 2.16 Å; its class is unchecked against measurements", "r²SCAN+rVV10": -0.94, "rev-vdW-DF2": -0.76, "RPBE-D3": -0.71, "HSE06-D3": -0.92, "ωB97M-V": -0.96}, {"member": "BuOH", "note": "0.8 per nm²; O bonded to the surface's Ti at 2.16 Å; its class is unchecked against measurements", "r²SCAN+rVV10": -1.02, "rev-vdW-DF2": -0.82, "RPBE-D3": -0.81, "HSE06-D3": -1.04, "ωB97M-V": -1.06}, {"member": "tBuOH", "note": "0.8 per nm²; hydrogen-bonded; its class is unchecked against measurements", "r²SCAN+rVV10": -0.93, "rev-vdW-DF2": -0.87, "RPBE-D3": -0.83, "HSE06-D3": -0.92, "ωB97M-V": -0.81}, {"member": "phenol", "note": "0.8 per nm²; hydrogen-bonded; its class is unchecked against measurements", "r²SCAN+rVV10": -0.96, "rev-vdW-DF2": -0.86, "RPBE-D3": -0.93, "HSE06-D3": -1.09, "ωB97M-V": -0.96}], "agreement": {"margin": 0.05, "all methods": {"on_each_member's_sign": {"agree": 7, "disagree": 0}, "on_each_pair's_order": {"agree": 9, "disagree": 5, "too_close_to_tell": 7}}, "rev-vdW-DF2 against r²SCAN+rVV10": {"on_each_member's_sign": {"agree": 7, "disagree": 0}, "on_each_pair's_order": {"agree": 10, "disagree": 1, "too_close_to_tell": 10}, "mean_difference": 0.113, "mean_absolute_difference_as_percent_of_the_mean_size": 12.6, "mean_absolute_difference_in_changes_between_members_as_percent_of_their_mean_size": 74.6}, "RPBE-D3 against r²SCAN+rVV10": {"on_each_member's_sign": {"agree": 7, "disagree": 0}, "on_each_pair's_order": {"agree": 12, "disagree": 1, "too_close_to_tell": 8}, "mean_difference": 0.144, "mean_absolute_difference_as_percent_of_the_mean_size": 16.1, "mean_absolute_difference_in_changes_between_members_as_percent_of_their_mean_size": 86.1}, "HSE06-D3 against r²SCAN+rVV10": {"on_each_member's_sign": {"agree": 7, "disagree": 0}, "on_each_pair's_order": {"agree": 16, "disagree": 0, "too_close_to_tell": 5}, "mean_difference": -0.00857, "mean_absolute_difference_as_percent_of_the_mean_size": 3.8, "mean_absolute_difference_in_changes_between_members_as_percent_of_their_mean_size": 46.7}, "ωB97M-V against r²SCAN+rVV10": {"on_each_member's_sign": {"agree": 7, "disagree": 0}, "on_each_pair's_order": {"agree": 16, "disagree": 1, "too_close_to_tell": 4}, "mean_difference": 0.0386, "mean_absolute_difference_as_percent_of_the_mean_size": 6.5, "mean_absolute_difference_in_changes_between_members_as_percent_of_their_mean_size": 70.5}}}]}